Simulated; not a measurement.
{"material": "Fm-3m CsH(110) on Pnma LaGaO₃(001)", "family": "junctions of semiconductors and insulators", "design": {"substrate": "LaGaO3", "film": "CsH", "fit": 1}, "method": "One abrupt interface between two stoichiometric slabs in vacuum, at 0 K, with the film strained to the substrate. Indices are on the axes of each space group's standard setting. Each crystal was relaxed beforehand in r²SCAN+rVV10 in VASP. The learned potential PET-MAD ranked its faces and endings, and with D3 chose the arrangement, and but for magnetic metals and some other magnets set the film's thinning and inner displacements and each slab's far face, which DFT holds as they are. r²SCAN+rVV10 in our DFT code (PAW, 480 eV, dipole correction) relaxed up to 6 Å on each side of the interface, and the same atoms of each slab alone, for up to three pairs of endings. The values are those of the pair with the highest work of separation less the cost of its two cuts, which is the potential's less what the bare slabs gain in DFT. Band edges are those of the unstrained bulk crystals in HSE06, plus any spin–orbit shift from r²SCAN in VASP, lined up by the atoms' potentials in each slab's middle, and followed to the interface along any field there.", "check_against_measurements": {"summary": "The valence offsets were compared with published measurements on 103 pairs, whatever face was measured, and the conduction offsets on 40, many of them derived from measured gaps. They were 0.91 and 0.93 eV off (root mean square). Half of the valence offsets were within 0.38 eV, but 19 missed by over 1 eV, and the worst by 3.9 eV. Sorted afterwards, those with a face that is said to be made neutral by a partly filled plane, or with a warning of a field, did no better than predicting no change, and those with a gap of over 6 eV were about 1.2 eV off. The work and the dipole are unchecked. About a fifth of the library was added after this comparison: most of its magnets, ordered alloys and semimetals, every crystal of over 24 atoms, and those with Pr, Nd or a noble gas.", "properties": {"valence offset": {"bar": "missed, with a mean error in a change of 0.92 eV, against a bar of 0.35 and 1.76 for predicting no change", "least_change_taken_as_resolved": "0.95 eV"}, "conduction offset": {"bar": "missed, with a mean error in a change of 0.70 eV, against a bar of 0.35 and 1.42 for predicting no change", "least_change_taken_as_resolved": "0.95 eV"}}}, "known_limit": "Our DFT code often warns that a k-mesh, which is shifted off Γ, lacks the crystal's symmetry. For 107 bulk crystals with that warning, the HSE06 gaps were within 0.1 eV of VASP's. Its effect on the slabs is untested.", "warnings": ["Nothing tests how far the two crystals would react in time, or whether this interface could be grown. Other faces, endings or oxygen contents can give very different values."], "caution": "Some of these results are doubtful; see the notes after them.", "substrate": {"formula": "LaGaO3", "space_group": "Pnma", "lattice_lengths_A": [5.491, 7.771, 5.51], "face": "(001)", "cells_in_the_ending": 1, "outer_planes_before_relaxing": "O₂, O at 0.9 Å, La₂Ga₂ at 1.2 Å, O at 1.6 Å (the cut goes through a plane of O₄, and leaves it partly filled, with O₂)", "on_the_relaxed_bare_face": "each element's outermost atom lies at a depth of 0.0 Å for O, 0.9 Å for La and 1.0 Å for Ga", "hse06_gap_eV": 5.5, "r2scan_rvv10_gap_without_spin_orbit_coupling_eV": 4.46, "spin_orbit_coupling_included": true, "bare_ionisation_energy_eV": 7.47, "bare_electron_affinity_eV": 1.97}, "film": {"formula": "CsH", "space_group": "Fm-3m", "lattice_lengths_A": [6.315, 6.315, 6.315], "face": "(110)", "cells_in_the_ending": 1, "outer_planes_before_relaxing": "CsH, CsH at 2.2 Å", "on_the_relaxed_bare_face": "each element's outermost atom lies at a depth of 0.0 Å for Cs and 0.1 Å for H", "note": "The lattice lengths are the unstrained crystal's, and the bare levels the strained film's.", "hse06_gap_eV": 3.22, "r2scan_rvv10_gap_without_spin_orbit_coupling_eV": 2.56, "spin_orbit_coupling_included": true, "bare_ionisation_energy_eV": 3.76, "bare_electron_affinity_eV": 0.54}, "fit": "3 cells of CsH(110) on 2 of LaGaO₃(001), with [1-1-2] along [010], in 85.3 Å² and 194 atoms; the film is strained by +0.5% and +0.4% in the plane and −0.2% along its normal", "values": {"valence_offset_eV": 1.31, "conduction_offset_eV": -0.97, "work_of_separation_J_per_m2": 0.95, "shortest_distance_across_A": 1.68, "interface_dipole_eV": -2.4, "alignment": "straddling (type I), with the lower conduction edge in CsH and the higher valence edge in CsH"}, "standard_errors": {"valence_offset_eV": 0.03, "conduction_offset_eV": 0.03, "interface_dipole_eV": 0.05}, "definitions": {"valence_offset_eV": "The film's valence edge less the substrate's.", "conduction_offset_eV": "The film's conduction edge less the substrate's.", "work_of_separation_J_per_m2": "The energy to part the interface into two relaxed slabs, with the film still strained.", "shortest_distance_across_A": "The shortest distance between an atom of the substrate and one of the film.", "interface_dipole_eV": "How far joining raises the film's levels against the substrate's, from where a common vacuum level puts them.", "standard_errors": "Rough allowances for tied endings, a field in a slab, charge in r²SCAN's bands or a semimetal's gap on the k-mesh. They aren't statistical, and leave out the method's own error."}, "search": ["the learned potential PET-MAD, with D3's dispersion, relaxed 30 placings of 2 pairs of endings, and has a work of separation of 1.00 J/m² for this one", "LaGaO₃ ends, before relaxing and in one cell of its face, in O₂, O at 0.9 Å, La₂Ga₂ at 1.2 Å, O at 1.6 Å (the cut goes through a plane of O₄, and leaves it partly filled, with O₂)", "CsH ends, before relaxing and in one cell of its face, in CsH, CsH at 2.2 Å"], "other_endings": ["in the same DFT with LaGaO₃ ending in O₂, O at 1.1 Å, La₂Ga₂ at 1.5 Å, O at 1.9 Å (the cut goes through a plane of O₄, and leaves it partly filled, with O₂), which ranks 0.01 J/m² behind: valence offset +1.37 eV, conduction offset −0.91 eV, dipole −2.49 eV and work of separation 0.94 J/m², with a bare ionisation energy of 7.63 eV for LaGaO₃ and H–Ga nearest across (its joined cell's furthest atom, of H, moved 0.97 Å)", "another pair of endings ties with the first, in this ranking or in the potential's alone, so its values could have come first"], "bonding": "shortest distance across 1.68 Å (H–Ga, the film's atom first); contacts within 1.17 times their covalent radii and 0.7 Å of both atoms' shortest: H–Ga 2.3 per nm² at 1.68–1.71 Å, H–La 1.2 per nm² at 2.45 Å, Cs–O 11.7 per nm² at 2.84–3.46 Å, Cs–Ga 2.3 per nm² at 3.52–3.60 Å", "structure": {"cell_A": [[0.0, 7.771, 0.0], [-10.982, 0.0, 0.0], [0.0, 0.0, 51.2]], "symbols": "O O O La Ga Ga La O O O O O O La Ga Ga La O O O O O O La Ga Ga La O O O O O O La Ga Ga La O O O O O O La Ga Ga La O O O O O O La Ga Ga La O O O O O O La Ga Ga La O O O O O O La Ga Ga La O O O O O O La Ga Ga La O O O O O O La Ga Ga La O O O O O O La Ga Ga La O O O O O O La Ga Ga La O O O O O O La Ga Ga La O O O O O O La Ga Ga La O O O Cs H Cs H Cs H Cs H Cs H Cs H Cs H Cs H Cs H Cs H Cs H Cs H Cs H Cs H Cs H Cs H Cs H Cs H Cs H Cs H Cs H Cs H Cs H Cs H Cs H Cs H Cs H", "substrate_atoms": 140, "positions_from_the_learned_potential_A": [[-0.95, 3.84, 6.63], [-0.94, 0.04, 6.63], [-3.0, 5.83, 7.24], [-5.44, 1.95, 7.55], [-2.55, 7.71, 7.63], [-2.55, 3.96, 7.63], [-0.01, 5.83, 7.55], [-2.86, 1.94, 7.69], [-4.21, 4.03, 8.78], [-4.21, 7.63, 8.79], [-1.54, 4.17, 9.23], [-1.54, 7.48, 9.23], [-0.12, 1.94, 9.96], [-2.89, 5.83, 10.33], [-5.48, 0.01, 10.35], [-5.48, 3.87, 10.35], [-2.67, 1.94, 10.32], [-5.37, 5.83, 10.69], [-3.98, 3.58, 11.59], [-3.98, 0.3, 11.59], [-1.23, 3.6, 11.87], [-1.23, 0.29, 11.87], [-2.7, 5.83, 12.73], [-5.37, 1.94, 13.08], [-2.75, 0.0, 13.11], [-2.75, 3.89, 13.11], [-0.12, 5.83, 13.14], [-2.8, 1.94, 13.49], [-4.26, 4.17, 14.34], [-4.26, 7.48, 14.34], [-1.52, 4.17, 14.63], [-1.52, 7.48, 14.63], [-0.05, 1.94, 15.48], [-2.87, 5.83, 15.83], [-5.49, 0.0, 15.86], [-5.49, 3.89, 15.86], [-2.62, 1.94, 15.89], [-5.44, 5.83, 16.24], [-3.97, 3.6, 17.1], [-3.97, 0.29, 17.1], [-1.23, 3.6, 17.38], [-1.23, 0.29, 17.38], [-2.7, 5.83, 18.24], [-5.37, 1.94, 18.59], [-2.75, 0.0, 18.62], [-2.75, 3.89, 18.62], [-0.12, 5.83, 18.65], [-2.8, 1.94, 19.0], [-4.26, 4.15, 19.85], [-4.28, 7.5, 19.81], [-1.52, 4.16, 20.14], [-1.52, 7.49, 20.16], [-0.06, 1.92, 21.0], [-2.84, 5.81, 21.35], [-5.51, 7.76, 21.33], [-5.5, 3.91, 21.36], [-2.57, 2.0, 21.43], [-5.39, 5.83, 21.73], [-3.93, 3.64, 22.57], [-3.98, 0.31, 22.47], [-1.2, 3.68, 22.91], [-1.22, 0.23, 23.0], [-2.66, 5.9, 23.86], [-5.45, 1.97, 23.95], [-2.95, 0.05, 24.02], [-2.9, 3.95, 24.26], [-0.02, 5.78, 24.0], [-2.69, 1.92, 24.45], [-4.63, 4.03, 25.16], [-4.42, 7.68, 25.23], [-6.44, 3.84, 6.63], [-6.43, 0.04, 6.63], [-8.49, 5.83, 7.24], [-10.93, 1.95, 7.55], [-8.04, 7.71, 7.63], [-8.04, 3.96, 7.63], [-5.51, 5.83, 7.55], [-8.35, 1.94, 7.69], [-9.7, 4.03, 8.78], [-9.7, 7.63, 8.79], [-7.03, 4.17, 9.23], [-7.03, 7.48, 9.23], [-5.61, 1.94, 9.96], [-8.38, 5.83, 10.33], [-10.97, 0.01, 10.35], [-10.97, 3.87, 10.35], [-8.16, 1.94, 10.32], [-10.86, 5.83, 10.69], [-9.47, 3.58, 11.59], [-9.47, 0.3, 11.59], [-6.72, 3.6, 11.87], [-6.72, 0.29, 11.87], [-8.19, 5.83, 12.73], [-10.86, 1.94, 13.08], [-8.24, 0.0, 13.11], [-8.24, 3.89, 13.11], [-5.61, 5.83, 13.14], [-8.29, 1.94, 13.49], [-9.76, 4.17, 14.34], [-9.76, 7.48, 14.34], [-7.01, 4.17, 14.63], [-7.01, 7.48, 14.63], [-5.54, 1.94, 15.48], [-8.36, 5.83, 15.83], [0.0, 0.0, 15.86], [0.0, 3.89, 15.86], [-8.11, 1.94, 15.89], [-10.93, 5.83, 16.24], [-9.46, 3.6, 17.1], [-9.46, 0.29, 17.1], [-6.72, 3.6, 17.38], [-6.72, 0.29, 17.38], [-8.19, 5.83, 18.24], [-10.86, 1.94, 18.59], [-8.24, 0.0, 18.62], [-8.24, 3.89, 18.62], [-5.61, 5.83, 18.65], [-8.29, 1.94, 19.0], [-9.78, 4.15, 19.81], [-9.74, 7.51, 19.87], [-7.0, 4.19, 20.12], [-7.0, 7.48, 20.12], [-5.6, 1.95, 21.06], [-8.33, 5.83, 21.39], [-0.0, 0.02, 21.4], [-0.0, 3.86, 21.35], [-8.16, 1.87, 21.39], [-10.92, 5.83, 21.68], [-9.43, 3.64, 22.45], [-9.42, 0.18, 22.6], [-6.74, 3.7, 22.9], [-6.75, 0.17, 22.89], [-8.17, 5.72, 23.94], [-0.2, 1.99, 24.47], [-8.37, 0.04, 24.25], [-8.43, 3.78, 24.02], [-5.6, 5.91, 24.13], [-7.99, 2.01, 24.54], [-9.94, 3.95, 25.2], [-10.03, 7.62, 25.27], [-8.47, 4.49, 44.57], [-6.64, 7.07, 44.38], [-8.46, 0.61, 42.35], [-10.3, 5.78, 42.48], [-8.46, 4.49, 40.11], [-6.63, 7.08, 40.11], [-8.46, 0.6, 37.89], [-10.29, 5.78, 37.89], [-8.46, 4.49, 35.66], [-6.63, 7.08, 35.66], [-8.46, 0.6, 33.43], [-10.29, 5.78, 33.43], [-8.44, 4.54, 31.23], [-6.6, 6.98, 31.08], [-8.67, 1.57, 27.39], [-10.55, 5.68, 29.1], [-8.47, 5.49, 27.1], [-7.19, 7.51, 25.5], [-1.15, 7.08, 44.57], [-10.3, 1.89, 44.38], [-1.13, 3.2, 42.35], [-2.98, 0.6, 42.48], [-1.14, 7.08, 40.11], [-10.29, 1.9, 40.11], [-1.14, 3.19, 37.89], [-2.97, 0.6, 37.89], [-1.14, 7.08, 35.66], [-10.29, 1.9, 35.66], [-1.14, 3.19, 33.43], [-2.97, 0.6, 33.43], [-1.02, 7.12, 31.34], [-10.22, 1.94, 31.39], [-0.9, 3.05, 29.34], [-2.93, 0.39, 29.37], [-1.55, 6.76, 27.13], [-0.73, 1.72, 26.83], [-4.81, 1.9, 44.57], [-2.98, 4.48, 44.38], [-4.79, 5.79, 42.35], [-6.64, 3.19, 42.48], [-4.8, 1.9, 40.11], [-2.97, 4.49, 40.11], [-4.8, 5.78, 37.89], [-6.63, 3.19, 37.89], [-4.8, 1.9, 35.66], [-2.97, 4.49, 35.66], [-4.8, 5.78, 33.43], [-6.63, 3.19, 33.43], [-5.03, 1.86, 31.15], [-3.12, 4.48, 30.88], [-4.93, 5.95, 28.85], [-6.6, 3.39, 28.81], [-3.83, 2.2, 27.2], [-1.73, 4.11, 25.49]], "relaxed_positions_A": [[-0.95, 3.84, 6.63], [-0.94, 0.04, 6.63], [-3.0, 5.83, 7.24], [-5.44, 1.95, 7.55], [-2.55, 7.71, 7.63], [-2.55, 3.96, 7.63], [-0.01, 5.83, 7.55], [-2.86, 1.94, 7.69], [-4.21, 4.03, 8.78], [-4.21, 7.63, 8.79], [-1.54, 4.17, 9.23], [-1.54, 7.48, 9.23], [-0.12, 1.94, 9.96], [-2.89, 5.83, 10.33], [-5.48, 0.01, 10.35], [-5.48, 3.87, 10.35], [-2.67, 1.94, 10.32], [-5.37, 5.83, 10.69], [-3.98, 3.58, 11.59], [-3.98, 0.3, 11.59], [-1.23, 3.6, 11.87], [-1.23, 0.29, 11.87], [-2.7, 5.83, 12.73], [-5.37, 1.94, 13.08], [-2.75, 0.0, 13.11], [-2.75, 3.89, 13.11], [-0.12, 5.83, 13.14], [-2.8, 1.94, 13.49], [-4.26, 4.17, 14.34], [-4.26, 7.48, 14.34], [-1.52, 4.17, 14.63], [-1.52, 7.48, 14.63], [-0.05, 1.94, 15.48], [-2.87, 5.83, 15.83], [-5.49, 0.0, 15.86], [-5.49, 3.89, 15.86], [-2.62, 1.94, 15.89], [-5.44, 5.83, 16.24], [-3.97, 3.6, 17.1], [-3.97, 0.29, 17.1], [-1.23, 3.6, 17.38], [-1.23, 0.29, 17.38], [-2.7, 5.83, 18.24], [-5.37, 1.94, 18.59], [-2.75, 0.0, 18.62], [-2.75, 3.89, 18.62], [-0.12, 5.83, 18.65], [-2.8, 1.94, 19.0], [-4.26, 4.15, 19.85], [-4.29, 7.5, 19.81], [-1.53, 4.16, 20.14], [-1.53, 7.49, 20.16], [-0.07, 1.92, 21.0], [-2.85, 5.82, 21.36], [-5.51, 7.77, 21.33], [-5.5, 3.9, 21.36], [-2.59, 2.0, 21.42], [-5.41, 5.83, 21.72], [-3.94, 3.64, 22.58], [-3.99, 0.3, 22.47], [-1.22, 3.68, 22.91], [-1.23, 0.21, 23.0], [-2.71, 5.91, 23.85], [-5.45, 1.97, 23.97], [-2.95, 0.05, 24.02], [-2.88, 3.93, 24.26], [-0.01, 5.79, 24.01], [-2.69, 1.91, 24.44], [-4.64, 4.01, 25.17], [-4.43, 7.69, 25.23], [-6.44, 3.84, 6.63], [-6.43, 0.04, 6.63], [-8.49, 5.83, 7.24], [-10.93, 1.95, 7.55], [-8.04, 7.71, 7.63], [-8.04, 3.96, 7.63], [-5.51, 5.83, 7.55], [-8.35, 1.94, 7.69], [-9.7, 4.03, 8.78], [-9.7, 7.63, 8.79], [-7.03, 4.17, 9.23], [-7.03, 7.48, 9.23], [-5.61, 1.94, 9.96], [-8.38, 5.83, 10.33], [-10.97, 0.01, 10.35], [-10.97, 3.87, 10.35], [-8.16, 1.94, 10.32], [-10.86, 5.83, 10.69], [-9.47, 3.58, 11.59], [-9.47, 0.3, 11.59], [-6.72, 3.6, 11.87], [-6.72, 0.29, 11.87], [-8.19, 5.83, 12.73], [-10.86, 1.94, 13.08], [-8.24, 0.0, 13.11], [-8.24, 3.89, 13.11], [-5.61, 5.83, 13.14], [-8.29, 1.94, 13.49], [-9.76, 4.17, 14.34], [-9.76, 7.48, 14.34], [-7.01, 4.17, 14.63], [-7.01, 7.48, 14.63], [-5.54, 1.94, 15.48], [-8.36, 5.83, 15.83], [0.0, 0.0, 15.86], [0.0, 3.89, 15.86], [-8.11, 1.94, 15.89], [-10.93, 5.83, 16.24], [-9.46, 3.6, 17.1], [-9.46, 0.29, 17.1], [-6.72, 3.6, 17.38], [-6.72, 0.29, 17.38], [-8.19, 5.83, 18.24], [-10.86, 1.94, 18.59], [-8.24, 0.0, 18.62], [-8.24, 3.89, 18.62], [-5.61, 5.83, 18.65], [-8.29, 1.94, 19.0], [-9.78, 4.15, 19.81], [-9.74, 7.51, 19.87], [-7.01, 4.19, 20.13], [-7.01, 7.48, 20.13], [-5.6, 1.96, 21.05], [-8.32, 5.82, 21.39], [0.0, 0.01, 21.41], [-0.01, 3.86, 21.36], [-8.16, 1.88, 21.39], [-10.91, 5.83, 21.69], [-9.44, 3.62, 22.46], [-9.42, 0.19, 22.61], [-6.75, 3.7, 22.89], [-6.75, 0.18, 22.88], [-8.19, 5.72, 23.93], [-0.16, 1.98, 24.44], [-8.34, 0.03, 24.26], [-8.42, 3.79, 24.02], [-5.56, 5.89, 24.12], [-8.01, 2.01, 24.55], [-9.94, 3.96, 25.2], [-10.03, 7.61, 25.26], [-8.46, 4.48, 44.55], [-6.63, 7.06, 44.36], [-8.45, 0.6, 42.32], [-10.29, 5.78, 42.45], [-8.46, 4.48, 40.09], [-6.63, 7.07, 40.09], [-8.46, 0.59, 37.86], [-10.29, 5.77, 37.86], [-8.46, 4.48, 35.63], [-6.63, 7.07, 35.63], [-8.46, 0.59, 33.41], [-10.29, 5.77, 33.41], [-8.42, 4.52, 31.21], [-6.59, 6.99, 31.08], [-8.72, 1.58, 27.4], [-10.52, 5.7, 29.12], [-8.46, 5.46, 27.11], [-7.22, 7.52, 25.51], [-1.14, 7.07, 44.55], [-10.29, 1.88, 44.36], [-1.13, 3.19, 42.32], [-2.97, 0.59, 42.45], [-1.14, 7.07, 40.09], [-10.29, 1.89, 40.09], [-1.14, 3.18, 37.86], [-2.97, 0.59, 37.86], [-1.14, 7.07, 35.63], [-10.29, 1.89, 35.63], [-1.14, 3.18, 33.41], [-2.97, 0.59, 33.41], [-1.03, 7.1, 31.33], [-10.23, 1.95, 31.36], [-0.93, 3.09, 29.33], [-2.92, 0.41, 29.37], [-1.52, 6.78, 27.15], [-0.71, 1.74, 26.81], [-4.8, 1.89, 44.55], [-2.97, 4.47, 44.36], [-4.79, 5.78, 42.32], [-6.63, 3.18, 42.45], [-4.8, 1.89, 40.09], [-2.97, 4.48, 40.09], [-4.8, 5.77, 37.86], [-6.63, 3.18, 37.86], [-4.8, 1.89, 35.63], [-2.97, 4.48, 35.63], [-4.8, 5.77, 33.41], [-6.63, 3.18, 33.41], [-4.97, 1.87, 31.16], [-3.1, 4.49, 30.9], [-4.92, 5.94, 28.81], [-6.6, 3.41, 28.81], [-3.83, 2.16, 27.2], [-1.79, 4.13, 25.53]], "largest_force_eV_per_A": 0.034}, "notes_on_the_results": {"warnings": ["LaGaO₃'s bare levels, and so the dipole, are those of its partly filled plane, and may be far from a real surface's. So may the line-up, where the crystals hardly bond.", "The joined cell has rearranged, moving an atom of Cs in CsH by 1.9 Å, and another search could end elsewhere.", "The crystals have begun to react or mix, and the values include that. These atoms have lost at least half of their shortest bonds to their own crystal, and are bonded to the other: 1 Cs of CsH (from H to O) and 1 H of CsH (from Cs to Ga)."]}, "run_times": ["structure search with the learned potential PET-MAD and D3 (194 atoms): 779 s on 16 vCPUs (AMD EPYC).", "r²SCAN+rVV10 potentials and edges of a bulk crystal in our DFT code, 2 runs (2 to 20 atoms): 3 to 6 s each on 16 vCPUs (AMD EPYC).", "HSE06 band edges of a bulk crystal in our DFT code (20 atoms): 12 s on 60 vCPUs (AMD EPYC).", "HSE06 band edges of a bulk crystal in our DFT code (2 atoms): 4 s on 16 vCPUs (AMD EPYC).", "r²SCAN+rVV10 relaxation of a slab in our DFT code, 5 runs (54 to 194 atoms): 48 to 242 s each on 16 vCPUs (AMD EPYC, Intel Xeon).", "r²SCAN+rVV10 single point of a slab in our DFT code, 5 runs (54 to 194 atoms): 22 to 660 s each on 16 vCPUs (AMD EPYC, Intel Xeon)."]}